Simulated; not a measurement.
{"material": "F-43m AlAs(110) on R-3m RbLaO₂(10-14)", "family": "junctions of semiconductors and insulators", "design": {"substrate": "RbLaO2", "film": "AlAs", "fit": 1}, "method": "One abrupt interface between two stoichiometric slabs in vacuum, at 0 K, with the film strained to the substrate. Indices are on the axes of each space group's standard setting. Each crystal was relaxed beforehand in r²SCAN+rVV10 in VASP. The learned potential PET-MAD ranked its faces and endings, and with D3 chose the arrangement, and but for magnetic metals and some other magnets set the film's thinning and inner displacements and each slab's far face, which DFT holds as they are. r²SCAN+rVV10 in our DFT code (PAW, 480 eV, dipole correction) relaxed up to 6 Å on each side of the interface, and the same atoms of each slab alone, for up to three pairs of endings. The values are those of the pair with the highest work of separation less the cost of its two cuts, which is the potential's less what the bare slabs gain in DFT. Band edges are those of the unstrained bulk crystals in HSE06, plus any spin–orbit shift from r²SCAN in VASP, lined up by the atoms' potentials in each slab's middle, and followed to the interface along any field there.", "check_against_measurements": {"summary": "The valence offsets were compared with published measurements on 103 pairs, whatever face was measured, and the conduction offsets on 40, many of them derived from measured gaps. They were 0.91 and 0.93 eV off (root mean square). Half of the valence offsets were within 0.38 eV, but 19 missed by over 1 eV, and the worst by 3.9 eV. Sorted afterwards, those with a face that is said to be made neutral by a partly filled plane, or with a warning of a field, did no better than predicting no change, and those with a gap of over 6 eV were about 1.2 eV off. The work and the dipole are unchecked. About a fifth of the library was added after this comparison: most of its magnets, ordered alloys and semimetals, every crystal of over 24 atoms, and those with Pr, Nd or a noble gas.", "properties": {"valence offset": {"bar": "missed, with a mean error in a change of 0.92 eV, against a bar of 0.35 and 1.76 for predicting no change", "least_change_taken_as_resolved": "0.95 eV"}, "conduction offset": {"bar": "missed, with a mean error in a change of 0.70 eV, against a bar of 0.35 and 1.42 for predicting no change", "least_change_taken_as_resolved": "0.95 eV"}}}, "known_limit": "Our DFT code often warns that a k-mesh, which is shifted off Γ, lacks the crystal's symmetry. For 107 bulk crystals with that warning, the HSE06 gaps were within 0.1 eV of VASP's. Its effect on the slabs is untested.", "warnings": ["Nothing tests how far the two crystals would react in time, or whether this interface could be grown. Other faces, endings or oxygen contents can give very different values."], "substrate": {"formula": "RbLaO2", "space_group": "R-3m", "lattice_lengths_A": [3.722, 3.722, 19.47], "face": "(10-14)", "cells_in_the_ending": 1, "outer_planes_before_relaxing": "RbLaO, O at 0.5 Å, RbLaO at 2.8 Å", "on_the_relaxed_bare_face": "each element's outermost atom lies at a depth of 0.0 Å for Rb, 0.1 Å for O and 0.3 Å for La", "hse06_gap_eV": 4.75, "r2scan_rvv10_gap_without_spin_orbit_coupling_eV": 3.78, "spin_orbit_coupling_included": true, "bare_ionisation_energy_eV": 4.5, "bare_electron_affinity_eV": -0.25}, "film": {"formula": "AlAs", "space_group": "F-43m", "lattice_lengths_A": [5.667, 5.667, 5.667], "face": "(110)", "cells_in_the_ending": 1, "outer_planes_before_relaxing": "AlAs, AlAs at 2.0 Å", "on_the_relaxed_bare_face": "each element's outermost atom lies at a depth of 0.0 Å for As and 0.7 Å for Al", "note": "The lattice lengths are the unstrained crystal's, and the bare levels the strained film's.", "hse06_gap_eV": 1.98, "r2scan_rvv10_gap_without_spin_orbit_coupling_eV": 1.76, "spin_orbit_coupling_included": true, "bare_ionisation_energy_eV": 5.65, "bare_electron_affinity_eV": 3.67}, "fit": "4 cells of AlAs(110) on 3 of RbLaO₂(10-14), with [1-10] along [20-2-1], in 86.9 Å² and 156 atoms; the film is strained by −1.5% and −2.9% in the plane and +1.2% along its normal", "values": {"valence_offset_eV": 0.99, "conduction_offset_eV": -1.78, "work_of_separation_J_per_m2": 0.74, "shortest_distance_across_A": 1.74, "interface_dipole_eV": 2.14, "alignment": "straddling (type I), with the lower conduction edge in AlAs and the higher valence edge in AlAs"}, "standard_errors": {}, "definitions": {"valence_offset_eV": "The film's valence edge less the substrate's.", "conduction_offset_eV": "The film's conduction edge less the substrate's.", "work_of_separation_J_per_m2": "The energy to part the interface into two relaxed slabs, with the film still strained.", "shortest_distance_across_A": "The shortest distance between an atom of the substrate and one of the film.", "interface_dipole_eV": "How far joining raises the film's levels against the substrate's, from where a common vacuum level puts them."}, "search": ["the learned potential PET-MAD, with D3's dispersion, relaxed 32 placings, and has a work of separation of 0.77 J/m² for this one", "RbLaO₂ ends, before relaxing and in one cell of its face, in RbLaO, O at 0.5 Å, RbLaO at 2.8 Å", "AlAs ends, before relaxing and in one cell of its face, in AlAs, AlAs at 2.0 Å"], "other_endings": [], "bonding": "shortest distance across 1.74 Å (Al–O, the film's atom first); contacts within 1.17 times their covalent radii and 0.7 Å of both atoms' shortest: Al–O 1.2 per nm² at 1.74 Å, As–La 3.5 per nm² at 3.18–3.63 Å, As–Rb 3.5 per nm² at 3.21–3.49 Å", "structure": {"cell_A": [[0.0, 7.784, 0.0], [-11.167, 0.0, 0.0], [0.0, 0.0, 50.4]], "symbols": "O Rb La O O Rb La O O Rb La O O Rb La O O Rb La O O Rb La O O Rb La O O Rb La O O Rb La O O Rb La O O Rb La O O Rb La O O Rb La O O Rb La O O Rb La O O Rb La O O Rb La O O Rb La O O Rb La O O Rb La O O Rb La O Al As Al As Al As Al As Al As Al As Al As Al As Al As Al As Al As Al As Al As Al As Al As Al As Al As Al As Al As Al As Al As Al As Al As Al As Al As Al As Al As Al As Al As Al As Al As Al As Al As Al As Al As Al As", "substrate_atoms": 84, "positions_from_the_learned_potential_A": [[-5.58, 7.28, 7.39], [-3.72, 4.9, 7.19], [-3.72, 0.94, 7.5], [-5.58, 2.61, 7.69], [-3.72, 1.22, 9.83], [-5.58, 6.66, 10.12], [-5.59, 2.84, 10.06], [-7.44, 4.4, 10.33], [-5.58, 2.97, 12.55], [-3.72, 0.66, 12.78], [-3.72, 4.56, 12.78], [-5.58, 6.14, 13.02], [-3.72, 4.75, 15.23], [-5.58, 2.44, 15.47], [-5.58, 6.34, 15.47], [-7.44, 0.14, 15.71], [-5.58, 6.53, 17.92], [-3.72, 4.22, 18.16], [-3.72, 0.33, 18.16], [-5.58, 1.92, 18.4], [-3.7, 0.5, 20.57], [-5.58, 5.98, 20.87], [-5.59, 2.05, 20.89], [-7.46, 3.67, 21.2], [-5.58, 2.21, 23.23], [-7.46, 7.67, 23.95], [-7.33, 3.74, 23.65], [-5.61, 5.25, 23.46], [-1.86, 7.28, 7.39], [-11.16, 4.9, 7.19], [-0.0, 0.94, 7.5], [-1.86, 2.61, 7.69], [-11.16, 1.22, 9.83], [-1.86, 6.66, 10.12], [-1.86, 2.84, 10.06], [-3.72, 4.4, 10.33], [-1.86, 2.97, 12.55], [-0.0, 0.66, 12.78], [-0.0, 4.56, 12.78], [-1.86, 6.14, 13.02], [-0.0, 4.75, 15.23], [-1.86, 2.44, 15.47], [-1.86, 6.34, 15.47], [-3.72, 0.14, 15.71], [-1.86, 6.53, 17.92], [0.0, 4.22, 18.16], [-0.0, 0.33, 18.16], [-1.86, 1.92, 18.4], [-11.16, 0.48, 20.58], [-1.89, 5.96, 20.82], [-1.87, 2.08, 20.85], [-3.73, 3.63, 21.11], [-1.84, 2.25, 23.2], [-3.62, 7.72, 23.83], [-3.74, 3.88, 23.51], [-1.85, 5.28, 23.47], [-9.31, 7.28, 7.39], [-7.44, 4.9, 7.19], [-7.45, 0.94, 7.5], [-9.31, 2.61, 7.69], [-7.44, 1.22, 9.83], [-9.3, 6.66, 10.12], [-9.31, 2.84, 10.06], [-11.17, 4.4, 10.33], [-9.31, 2.97, 12.55], [-7.44, 0.66, 12.78], [-7.44, 4.56, 12.78], [-9.31, 6.14, 13.02], [-7.44, 4.75, 15.23], [-9.31, 2.44, 15.47], [-9.31, 6.34, 15.47], [-11.17, 0.14, 15.71], [-9.31, 6.53, 17.92], [-7.44, 4.22, 18.16], [-7.44, 0.33, 18.16], [-9.31, 1.92, 18.4], [-7.46, 0.46, 20.58], [-9.26, 6.01, 20.9], [-9.29, 2.09, 20.9], [-11.14, 3.7, 21.14], [-9.3, 2.3, 23.23], [-0.07, 7.77, 23.52], [-0.11, 3.78, 23.56], [-9.14, 5.22, 24.74], [-10.01, 5.35, 42.5], [-5.61, 7.3, 43.21], [-6.76, 7.29, 41.05], [-8.2, 5.35, 40.91], [-9.59, 5.35, 38.89], [-5.44, 7.3, 38.94], [-6.77, 7.3, 36.89], [-8.2, 5.35, 36.89], [-9.57, 5.35, 34.86], [-5.41, 7.3, 34.86], [-6.77, 7.3, 32.84], [-8.2, 5.35, 32.84], [-9.51, 5.35, 30.74], [-5.46, 7.29, 30.78], [-6.82, 7.25, 28.73], [-8.29, 5.35, 28.56], [-9.7, 5.31, 26.4], [-5.5, 7.32, 26.63], [-4.43, 5.35, 42.5], [-0.02, 7.3, 43.21], [-1.18, 7.29, 41.05], [-2.62, 5.35, 40.91], [-4.0, 5.35, 38.89], [-11.03, 7.3, 38.94], [-1.19, 7.3, 36.89], [-2.62, 5.35, 36.89], [-3.98, 5.35, 34.86], [-11.0, 7.3, 34.86], [-1.19, 7.3, 32.84], [-2.62, 5.35, 32.84], [-4.03, 5.35, 30.89], [-10.96, 7.29, 30.83], [-1.12, 7.26, 28.79], [-2.6, 5.35, 28.92], [-4.35, 5.37, 27.33], [-0.05, 7.24, 26.64], [-10.01, 1.46, 42.5], [-5.61, 3.4, 43.21], [-6.76, 3.4, 41.05], [-8.2, 1.46, 40.91], [-9.59, 1.46, 38.89], [-5.44, 3.41, 38.94], [-6.77, 3.4, 36.89], [-8.2, 1.46, 36.89], [-9.57, 1.46, 34.86], [-5.41, 3.41, 34.86], [-6.77, 3.4, 32.84], [-8.2, 1.46, 32.84], [-9.55, 1.47, 30.83], [-5.46, 3.4, 30.77], [-6.81, 3.46, 28.7], [-8.2, 1.47, 28.76], [-10.07, 1.43, 27.23], [-5.47, 3.39, 26.57], [-4.43, 1.46, 42.5], [-0.02, 3.4, 43.21], [-1.18, 3.4, 41.05], [-2.62, 1.46, 40.91], [-4.0, 1.46, 38.89], [-11.03, 3.41, 38.94], [-1.19, 3.4, 36.89], [-2.62, 1.46, 36.89], [-3.98, 1.46, 34.86], [-11.0, 3.41, 34.86], [-1.19, 3.4, 32.84], [-2.62, 1.46, 32.84], [-4.03, 1.45, 30.88], [-10.97, 3.42, 30.81], [-1.16, 3.43, 28.79], [-2.55, 1.45, 28.94], [-4.33, 1.46, 27.4], [-0.08, 3.4, 26.65]], "relaxed_positions_A": [[-5.58, 7.28, 7.39], [-3.72, 4.9, 7.19], [-3.72, 0.94, 7.5], [-5.58, 2.61, 7.69], [-3.72, 1.22, 9.83], [-5.58, 6.66, 10.12], [-5.59, 2.84, 10.06], [-7.44, 4.4, 10.33], [-5.58, 2.97, 12.55], [-3.72, 0.66, 12.78], [-3.72, 4.56, 12.78], [-5.58, 6.14, 13.02], [-3.72, 4.75, 15.23], [-5.58, 2.44, 15.47], [-5.58, 6.34, 15.47], [-7.44, 0.14, 15.71], [-5.58, 6.53, 17.92], [-3.72, 4.22, 18.16], [-3.72, 0.33, 18.16], [-5.58, 1.92, 18.4], [-3.71, 0.53, 20.61], [-5.59, 5.98, 20.84], [-5.59, 2.05, 20.88], [-7.47, 3.7, 21.23], [-5.59, 2.24, 23.25], [-7.43, 7.71, 23.89], [-7.34, 3.78, 23.63], [-5.61, 5.31, 23.46], [-1.86, 7.28, 7.39], [-11.16, 4.9, 7.19], [-0.0, 0.94, 7.5], [-1.86, 2.61, 7.69], [-11.16, 1.22, 9.83], [-1.86, 6.66, 10.12], [-1.86, 2.84, 10.06], [-3.72, 4.4, 10.33], [-1.86, 2.97, 12.55], [0.0, 0.66, 12.78], [0.0, 4.56, 12.78], [-1.86, 6.14, 13.02], [0.0, 4.75, 15.23], [-1.86, 2.44, 15.47], [-1.86, 6.34, 15.47], [-3.72, 0.14, 15.71], [-1.86, 6.53, 17.92], [0.0, 4.22, 18.16], [0.0, 0.33, 18.16], [-1.86, 1.92, 18.4], [-11.16, 0.5, 20.61], [-1.89, 5.98, 20.8], [-1.86, 2.09, 20.84], [-3.73, 3.66, 21.13], [-1.83, 2.28, 23.23], [-3.66, 7.75, 23.73], [-3.73, 3.91, 23.47], [-1.85, 5.32, 23.47], [-9.31, 7.28, 7.39], [-7.44, 4.9, 7.19], [-7.45, 0.94, 7.5], [-9.31, 2.61, 7.69], [-7.44, 1.22, 9.83], [-9.3, 6.66, 10.12], [-9.31, 2.84, 10.06], [-11.17, 4.4, 10.33], [-9.31, 2.97, 12.55], [-7.44, 0.66, 12.78], [-7.44, 4.56, 12.78], [-9.31, 6.14, 13.02], [-7.44, 4.75, 15.23], [-9.31, 2.44, 15.47], [-9.31, 6.34, 15.47], [-11.17, 0.14, 15.71], [-9.31, 6.53, 17.92], [-7.44, 4.22, 18.16], [-7.44, 0.33, 18.16], [-9.31, 1.92, 18.4], [-7.46, 0.49, 20.61], [-9.28, 6.02, 20.82], [-9.29, 2.1, 20.9], [-11.14, 3.72, 21.17], [-9.31, 2.31, 23.26], [-0.08, 7.79, 23.52], [-0.1, 3.8, 23.55], [-9.13, 5.24, 24.79], [-10.01, 5.36, 42.57], [-5.61, 7.31, 43.28], [-6.76, 7.3, 41.11], [-8.2, 5.36, 40.98], [-9.59, 5.36, 38.96], [-5.44, 7.31, 39.01], [-6.77, 7.31, 36.96], [-8.21, 5.36, 36.96], [-9.57, 5.36, 34.93], [-5.41, 7.31, 34.93], [-6.77, 7.31, 32.9], [-8.21, 5.36, 32.9], [-9.51, 5.36, 30.79], [-5.47, 7.3, 30.84], [-6.81, 7.26, 28.77], [-8.3, 5.36, 28.62], [-9.69, 5.33, 26.43], [-5.51, 7.33, 26.66], [-4.43, 5.36, 42.57], [-0.02, 7.31, 43.28], [-1.18, 7.3, 41.11], [-2.62, 5.36, 40.98], [-4.0, 5.36, 38.96], [-11.03, 7.31, 39.01], [-1.19, 7.31, 36.96], [-2.62, 5.36, 36.96], [-3.98, 5.36, 34.93], [-11.0, 7.31, 34.93], [-1.19, 7.31, 32.9], [-2.62, 5.36, 32.9], [-4.03, 5.36, 30.93], [-10.97, 7.3, 30.88], [-1.12, 7.29, 28.83], [-2.6, 5.37, 28.95], [-4.35, 5.37, 27.34], [-0.04, 7.25, 26.68], [-10.01, 1.47, 42.57], [-5.61, 3.41, 43.28], [-6.76, 3.41, 41.11], [-8.2, 1.47, 40.98], [-9.59, 1.47, 38.96], [-5.44, 3.42, 39.01], [-6.77, 3.41, 36.96], [-8.21, 1.47, 36.96], [-9.57, 1.47, 34.93], [-5.41, 3.42, 34.93], [-6.77, 3.41, 32.9], [-8.21, 1.47, 32.9], [-9.55, 1.47, 30.87], [-5.46, 3.41, 30.83], [-6.8, 3.47, 28.75], [-8.2, 1.48, 28.8], [-10.06, 1.45, 27.24], [-5.5, 3.41, 26.6], [-4.43, 1.47, 42.57], [-0.02, 3.41, 43.28], [-1.18, 3.41, 41.11], [-2.62, 1.47, 40.98], [-4.0, 1.47, 38.96], [-11.03, 3.42, 39.01], [-1.19, 3.41, 36.96], [-2.62, 1.47, 36.96], [-3.98, 1.47, 34.93], [-11.0, 3.42, 34.93], [-1.19, 3.41, 32.9], [-2.62, 1.47, 32.9], [-4.02, 1.46, 30.92], [-10.98, 3.43, 30.88], [-1.15, 3.44, 28.84], [-2.56, 1.46, 28.97], [-4.33, 1.48, 27.4], [-0.06, 3.42, 26.71]], "largest_force_eV_per_A": 0.044}, "run_times": ["structure search with the learned potential PET-MAD and D3 (156 atoms): 233 s on 16 vCPUs (AMD EPYC).", "r²SCAN+rVV10 potentials and edges of a bulk crystal in our DFT code, 2 runs (2 to 4 atoms): 4 to 8 s each on 16 vCPUs (AMD EPYC).", "HSE06 band edges of a bulk crystal in our DFT code, 2 runs (2 to 4 atoms): 6 to 8 s each on 16 vCPUs (AMD EPYC).", "r²SCAN+rVV10 relaxation of a slab in our DFT code, 3 runs (72 to 156 atoms): 43 to 718 s each on 16 vCPUs (AMD EPYC).", "r²SCAN+rVV10 single point of a slab in our DFT code, 3 runs (72 to 156 atoms): 43 to 280 s each on 16 vCPUs (AMD EPYC, Intel Xeon)."]}